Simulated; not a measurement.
{"subject": "Diffusion of O along the Σ9 (114)[1-10] symmetric tilt boundary of Cu (fcc)", "series": ["Solutes and the host's own atoms diffusing along the Σ9 (114)[1-10] symmetric tilt boundary of Cu (fcc), in which the moving element changes", "Diffusion of O along grain boundaries of Cu (fcc), in which the boundary changes", "Diffusion of O along the Σ9 (114)[1-10] symmetric tilt boundary of metals, in which the host changes"], "method": "Plane-wave PAW r²SCAN, at a cutoff of 540 eV, with no spin–orbit coupling, zero-point energy, tunnelling or entropy. The periodic cell has 216 sites and one defect, 10.1 Å from its images. Its size is fixed, as are the atoms at its second boundary, 11.5 Å away. The perfect crystal's cell has 108 sites, and meshes that are about as dense. A learned potential proposed the defect's forms and the hops between them, some of several atoms at once, within about 4.5 Å of the boundary. An optimiser of ours then relaxed on r²SCAN's forces the forms that might be lowest, and the forms and saddles of the lowest routes, aiming at 0.03 eV/Å, on 4 k-points and with a Gaussian smearing of 0.25 eV. Those runs had no spin. Hops in which atoms pass from site to site in a ring round the cell were left out. Each relaxed hop was traced from end to end, in steps that move no atom by more than about 1 Å, so a short one may have no points but its ends and its top. No frequencies were calculated. Each energy is a single point on 24 k-points, with a search for lower electronic states, extrapolated from a smearing of 0.15 eV. There the program solves a few k-points and interpolates to the rest, and the search's trials take a coarser mesh. The other methods are such single points on r²SCAN's deciding structures, on 24 k-points, scaled to their own volume of Cu: PBEsol (510 eV, lengths × 0.9964) and RPBE (510 eV, lengths × 1.0269). Lengths, charges and moments are r²SCAN's. A route is a chain of hops that carries O on without end, at least partly along the named direction, and its migration barrier is its highest point over that defect's lowest form. Each activation energy counts from the lowest state in its own cell, so where the boundary binds the mover it can have a higher one than the crystal and still carry more. An activation energy adds the cost of forming that defect from the lowest state of O in the same cell, with the host's atoms taken from or given to the perfect crystal. O was made to travel only as an interstitial.", "known_errors": "In random cases without a gap, a second search, twice as hard and on another potential, changed the easiest direction's value by 0.03 eV on average (2% of the mean value), and by over 0.1 eV in 4 of 32, and the other direction's by 0.02 eV on average (1% of the mean value), and by over 0.1 eV in 3 of 32. In tests, mostly of metals' grain boundaries, a new search in a cell of about twice the area changed the easiest direction's value by 0.15 eV on average (8% of the mean value), and by over 0.1 eV in 7 of 12, and the other direction's by 0.13 eV on average (6% of the mean value), and by over 0.1 eV in 3 of 11. One ordered boundary or interface at 0 K isn't a real one, which is more disordered and has many routes.", "lab_check": "This sort missed its lab check, of activation energies in metals. Differences between guests in one metal were off by 0.41 eV, or 148% of their measured size. Differences between metals' self-diffusion were off by 0.50 eV, or 54% of their measured size. Most guests' measurements are of the triple product, which includes segregation, and were compared with the route's top over the guest in the perfect crystal. The median of three of our higher-energy boundaries stood for a polycrystal. Each was taken in its easiest direction, though a real polycrystal needs the harder ones too.", "clean_boundary": {"method": "r²SCAN", "crystal": "fcc", "sigma": 9, "disorientation_deg": 38.94, "energy_J_m2": 0.664, "excess_volume_A": 0.12, "work_of_separation_J_m2": 3.12, "roomiest_hole_radius_A": 1.9, "roomiest_hole_radius_in_the_bulk_A": 1.79, "repeat_in_coincidence_cells": 1, "found_by": "A search of 12,279 trials on interatomic potentials, ranked by the learned PET-MAD, varied the grains' slide, the boundary's number of atoms and its repeat, at the crystal's composition. r²SCAN relaxed the lowest candidates, and this is the lowest of those that ended soundly, or the simplest that ties with it."}, "in_the_perfect_crystal": [{"defect": "O on a site", "searched": {"PET-MAD": {"starts": 5, "forms": 1}, "r²SCAN": {"forms": 1}}, "forms": [{"form": "A", "O": {"neighbours_A": {"Cu": [2.0, 2.0, 2.0, 2.0]}, "next_atom_beyond_those_A": 2.66, "Voronoi_volume_A3": 10.8, "from_the_nearest_Cu_site_A": 0.98, "Bader_charge_e": -1.06}, "over_the_lowest_form_eV": {"r²SCAN": 0.0}}], "lowest_form_over_the_lowest_state_of_O_here_eV": {"r²SCAN": 0.28, "PBEsol": 0.25, "RPBE": 0.21}}, {"defect": "O as an interstitial", "searched": {"PET-MAD": {"starts": 23, "forms": 2, "paths": 8}, "r²SCAN": {"forms": 2, "paths": 1}}, "forms": [{"form": "A", "O": {"neighbours_A": {"Cu": [1.96, 1.96, 1.96, 1.97, 1.97, 1.97]}, "next_atom_beyond_those_A": 3.13, "Voronoi_volume_A3": 7.6, "Bader_charge_e": -1.17}, "over_the_lowest_form_eV": {"r²SCAN": 0.0}}, {"form": "B", "O": {"neighbours_A": {"Cu": [1.85, 1.85, 1.85, 1.85]}, "next_atom_beyond_those_A": 2.99, "Voronoi_volume_A3": 9.1, "Bader_charge_e": -1.09}, "over_the_lowest_form_eV": {"r²SCAN": 0.46}}], "lowest_form_over_the_lowest_state_of_O_here_eV": {"r²SCAN": 0.0, "PBEsol": 0.0, "RPBE": 0.0}, "main_hops": [{"hop": 1, "between_forms": ["A", "B"], "atoms_that_move_A": [["O", 1.54]], "O_at_the_top": {"neighbours_A": {"Cu": [1.84, 1.84, 1.85, 2.1]}, "next_atom_beyond_those_A": 2.49, "Voronoi_volume_A3": 8.6, "Bader_charge_e": -1.1}, "top_over_its_two_ends_eV": {"r²SCAN": [0.59, 0.14]}, "top_over_the_lowest_form_eV": {"r²SCAN": 0.59}}], "lowest_route_in_any_direction": {"hops_in_a_repeat": 2, "repeat_A": 2.53, "highest_hop": 1, "migration_barrier_eV": {"r²SCAN": 0.59, "PBEsol": 0.57, "RPBE": 0.47}}}], "at_the_boundary": [{"defect": "O on a site", "searched": {"PET-MAD": {"starts": 27, "forms": 14}, "r²SCAN": {"forms": 10}}, "forms": [{"form": "A", "O": {"height_A": 0.32, "neighbours_A": {"Cu": [1.99, 2.06, 2.06, 2.08, 2.08]}, "next_atom_beyond_those_A": 2.79, "Voronoi_volume_A3": 10.5, "from_the_nearest_Cu_site_A": 0.97, "Bader_charge_e": -1.09}, "over_the_lowest_form_eV": {"r²SCAN": 0.0}}], "lowest_form_over_the_lowest_state_of_O_here_eV": {"r²SCAN": 0.41, "PBEsol": 0.41, "RPBE": 0.34}}, {"defect": "O as an interstitial", "searched": {"PET-MAD": {"starts": 87, "forms": 27, "paths": 200}, "r²SCAN": {"forms": 8, "paths": 5, "further_tops_looked_at": 11}}, "forms": [{"form": "A", "O": {"height_A": 0.81, "neighbours_A": {"Cu": [1.99, 1.99, 2.0, 2.01, 2.05, 2.05]}, "next_atom_beyond_those_A": 3.11, "Voronoi_volume_A3": 8.4, "Bader_charge_e": -1.14}, "over_the_lowest_form_eV": {"r²SCAN": 0.0}}, {"form": "B", "O": {"height_A": 2.47, "neighbours_A": {"Cu": [1.98, 1.98, 2.01, 2.02, 2.03, 2.04]}, "next_atom_beyond_those_A": 3.08, "Voronoi_volume_A3": 8.2, "Bader_charge_e": -1.16}, "over_the_lowest_form_eV": {"r²SCAN": 0.06}}, {"form": "C", "O": {"height_A": 1.86, "neighbours_A": {"Cu": [1.98, 1.98, 2.0, 2.02, 2.02, 2.03]}, "next_atom_beyond_those_A": 3.05, "Voronoi_volume_A3": 8.2, "Bader_charge_e": -1.16}, "over_the_lowest_form_eV": {"r²SCAN": 0.07}}, {"form": "D", "O": {"height_A": 0.78, "neighbours_A": {"Cu": [1.88, 1.92, 1.92, 1.99, 2.05]}, "next_atom_beyond_those_A": 2.97, "Voronoi_volume_A3": 9.1, "Bader_charge_e": -1.12}, "over_the_lowest_form_eV": {"r²SCAN": 0.33}}, {"form": "E", "O": {"height_A": 0.2, "neighbours_A": {"Cu": [1.95, 1.95, 1.99, 2.0, 2.01, 2.01]}, "next_atom_beyond_those_A": 3.06, "Voronoi_volume_A3": 8.0, "Bader_charge_e": -1.15}, "over_the_lowest_form_eV": {"r²SCAN": 0.35}}, {"form": "F", "O": {"height_A": 1.86, "neighbours_A": {"Cu": [2.01, 2.01, 2.02, 2.02, 2.06, 2.06, 2.48, 2.58, 2.58]}, "next_atom_beyond_those_A": 3.45, "Voronoi_volume_A3": 7.8, "Bader_charge_e": -1.14}, "over_the_lowest_form_eV": {"r²SCAN": 0.41}}, {"form": "G", "O": {"height_A": 1.23, "neighbours_A": {"Cu": [1.96, 1.96, 1.97, 1.97, 1.97, 2.22]}, "next_atom_beyond_those_A": 3.01, "Voronoi_volume_A3": 8.3, "Bader_charge_e": -1.13}, "over_the_lowest_form_eV": {"r²SCAN": 0.47}}, {"form": "H", "O": {"height_A": 0.71, "neighbours_A": {"Cu": [1.85, 1.86, 1.86, 1.91]}, "next_atom_beyond_those_A": 2.67, "Voronoi_volume_A3": 9.2, "Bader_charge_e": -1.09}, "over_the_lowest_form_eV": {"r²SCAN": 0.89}}], "lowest_form_over_the_lowest_state_of_O_here_eV": {"r²SCAN": 0.0, "PBEsol": 0.0, "RPBE": 0.0}, "main_hops": [{"hop": 1, "between_forms": ["A", "D"], "atoms_that_move_A": [["O", 1.61]], "O_at_the_top": {"height_A": 0.71, "neighbours_A": {"Cu": [1.88, 1.9, 1.92, 2.16]}, "next_atom_beyond_those_A": 2.43, "Voronoi_volume_A3": 9.1, "Bader_charge_e": -1.1}, "top_over_its_two_ends_eV": {"r²SCAN": [0.48, 0.15]}, "top_over_the_lowest_form_eV": {"r²SCAN": 0.48}}, {"hop": 2, "between_forms": ["G", "E"], "atoms_that_move_A": [["O", 1.63]], "O_at_the_top": {"height_A": 0.51, "neighbours_A": {"Cu": [1.9, 1.92, 1.94]}, "next_atom_beyond_those_A": 2.36, "Voronoi_volume_A3": 8.9, "Bader_charge_e": -1.09}, "top": "A saddle that converged only to 0.23 eV/Å.", "top_over_its_two_ends_eV": {"r²SCAN": [0.36, 0.47]}, "top_over_the_lowest_form_eV": {"r²SCAN": 0.82}}, {"hop": 3, "between_forms": ["H", "E"], "atoms_that_move_A": [["O", 1.67]], "O_at_the_top": {"height_A": 0.43, "neighbours_A": {"Cu": [1.85, 1.85, 1.89, 1.91]}, "next_atom_beyond_those_A": 2.57, "Voronoi_volume_A3": 8.9, "Bader_charge_e": -1.1}, "top_over_its_two_ends_eV": {"r²SCAN": [0.02, 0.56]}, "top_over_the_lowest_form_eV": {"r²SCAN": 0.91}}, {"hop": 4, "between_forms": ["F", "H"], "atoms_that_move_A": [["O", 1.76]], "O_at_the_top": {"height_A": 1.03, "neighbours_A": {"Cu": [1.87, 1.87, 1.87, 2.08, 2.34, 2.35]}, "next_atom_beyond_those_A": 2.92, "Voronoi_volume_A3": 8.9, "Bader_charge_e": -1.1}, "top_over_its_two_ends_eV": {"r²SCAN": [0.5, 0.02]}, "top_over_the_lowest_form_eV": {"r²SCAN": 0.91}}, {"hop": 5, "between_forms": ["F", "G"], "atoms_that_move_A": [["O", 2.37]], "O_at_the_top": {"height_A": 1.12, "neighbours_A": {"Cu": [1.85, 1.87, 1.88]}, "next_atom_beyond_those_A": 2.36, "Voronoi_volume_A3": 9.2, "Bader_charge_e": -1.08}, "top_over_its_two_ends_eV": {"r²SCAN": [0.69, 0.64]}, "top_over_the_lowest_form_eV": {"r²SCAN": 1.11}}], "lowest_route_along_[1-10]": {"hops_in_a_repeat": 2, "repeat_A": {"[1-10]": 2.53, "[22-1]": 0.0}, "highest_hop": 1, "migration_barrier_eV": {"r²SCAN": 0.48, "PBEsol": 0.46, "RPBE": 0.37}}, "lowest_route_along_[22-1]": {"hops_in_a_repeat": 8, "repeat_A": {"[1-10]": 2.53, "[22-1]": 10.73}, "highest_hop": 5, "migration_barrier_eV": {"r²SCAN": 1.11, "PBEsol": 1.08, "RPBE": 0.9}}}], "result": {"in the perfect crystal": {"carried_in_r²SCAN_by": "O as an interstitial", "activation_energy_eV": {"r²SCAN": 0.59, "PBEsol": 0.57, "RPBE": 0.47}}, "along [1-10]": {"carried_in_r²SCAN_by": "O as an interstitial", "activation_energy_eV": {"r²SCAN": 0.48, "PBEsol": 0.46, "RPBE": 0.37}}, "along [22-1]": {"carried_in_r²SCAN_by": "O as an interstitial", "activation_energy_eV": {"r²SCAN": 1.11, "PBEsol": 1.08, "RPBE": 0.9}}, "segregation_energy_eV_negative_if_bound": {"r²SCAN": -0.69, "PBEsol": -0.7, "RPBE": -0.57}, "easiest_top_over_the_lowest_state_in_the_perfect_crystal_eV": {"r²SCAN": -0.21, "PBEsol": -0.24, "RPBE": -0.2}, "easiest_direction_less_the_perfect_crystal_eV": {"r²SCAN": -0.12, "PBEsol": -0.12, "RPBE": -0.1}, "agreement": "The methods agree on the sign. In r²SCAN, PBEsol and RPBE the activation energy is lower along the boundary. They span 0.02 eV, or 17% of the largest.", "with_the_segregation_energy_counted": {"about": "That difference plus the segregation energy is the change in the activation energy of the flux of O, while it's dilute and in equilibrium with the perfect crystal. A strongly bound one soon fills its sites, and then gains less.", "easiest_direction_less_the_perfect_crystal_eV": {"r²SCAN": -0.81, "PBEsol": -0.82, "RPBE": -0.66}, "agreement": "The methods agree on the sign. In r²SCAN, PBEsol and RPBE that flux has a lower activation energy along the boundary. They span 0.16 eV, or 20% of the largest."}, "log10_rates": {"about": "The common logarithm of (kT/h) exp(−E/kT), per second, with that activation energy as E. The prefactor is assumed, and entropies and correlation are left out, so it may be off by a few powers of ten.", "at_100_C": {"easiest direction": {"r²SCAN": 6.4, "PBEsol": 6.7, "RPBE": 7.9, "spread": 1.5}, "perfect crystal": {"r²SCAN": 4.9, "PBEsol": 5.2, "RPBE": 6.5, "spread": 1.6}}, "at_400_C": {"easiest direction": {"r²SCAN": 9.6, "PBEsol": 9.7, "RPBE": 10.4, "spread": 0.8}, "perfect crystal": {"r²SCAN": 8.7, "PBEsol": 8.9, "RPBE": 9.6, "spread": 0.9}}}}, "structures": {"of": "O as an interstitial, at the boundary, relaxed in r²SCAN", "cell_A": [[10.1135, 0.0, 0.0], [5.0567, 10.727, 0.0], [0.0, 0.0, 22.9923]], "boundary_at_z_A": 11.5, "symbols": "Cu Cu Cu Cu Cu Cu Cu Cu Cu Cu Cu Cu Cu Cu Cu Cu Cu Cu Cu Cu Cu Cu Cu Cu Cu Cu Cu Cu Cu Cu Cu Cu Cu Cu Cu Cu Cu Cu Cu Cu Cu Cu Cu Cu Cu Cu Cu Cu Cu Cu Cu Cu Cu Cu Cu Cu Cu Cu Cu Cu Cu Cu Cu Cu Cu Cu Cu Cu Cu Cu Cu Cu Cu Cu Cu Cu Cu Cu Cu Cu Cu Cu Cu Cu Cu Cu Cu Cu Cu Cu Cu Cu Cu Cu Cu Cu Cu Cu Cu Cu Cu Cu Cu Cu Cu Cu Cu Cu Cu Cu Cu Cu Cu Cu Cu Cu Cu Cu Cu Cu Cu Cu Cu Cu Cu Cu Cu Cu Cu Cu Cu Cu Cu Cu Cu Cu Cu Cu Cu Cu Cu Cu Cu Cu Cu Cu Cu Cu Cu Cu Cu Cu Cu Cu Cu Cu Cu Cu Cu Cu Cu Cu Cu Cu Cu Cu Cu Cu Cu Cu Cu Cu Cu Cu Cu Cu Cu Cu Cu Cu Cu Cu Cu Cu Cu Cu Cu Cu Cu Cu Cu Cu Cu Cu Cu Cu Cu Cu Cu Cu Cu Cu Cu Cu Cu Cu Cu Cu Cu Cu Cu Cu Cu Cu Cu Cu O", "lowest_form_A": [[0.63, 7.99, 0.04], [0.63, 4.64, 0.6], [0.63, 0.58, 1.02], [1.9, 6.6, 1.58], [0.63, 1.24, 21.41], [1.9, 5.94, 21.98], [1.9, 10.0, 22.39], [1.9, 2.62, 22.96], [3.16, 7.99, 0.04], [3.16, 4.64, 0.6], [3.16, 0.58, 1.02], [4.42, 6.6, 1.58], [3.16, 1.24, 21.41], [4.42, 5.94, 21.98], [4.42, 10.0, 22.39], [4.42, 2.62, 22.96], [5.69, 7.99, 0.04], [5.69, 4.64, 0.6], [5.69, 0.58, 1.02], [6.95, 6.6, 1.58], [5.69, 1.24, 21.41], [6.95, 5.94, 21.98], [6.95, 10.0, 22.39], [6.95, 2.62, 22.96], [8.22, 7.99, 0.04], [8.22, 4.64, 0.6], [8.22, 0.58, 1.02], [9.48, 6.6, 1.58], [8.22, 1.24, 21.41], [9.48, 5.94, 21.98], [9.48, 10.0, 22.39], [9.48, 2.62, 22.96], [1.9, 9.21, 2.01], [0.63, 2.75, 2.14], [0.63, 5.03, 3.02], [1.9, 0.84, 3.16], [0.63, 7.47, 3.56], [1.9, 3.26, 4.22], [0.63, 9.76, 4.29], [1.9, 5.73, 5.02], [0.63, 1.42, 5.24], [1.89, 8.04, 5.71], [0.63, 3.95, 6.24], [1.9, 10.36, 6.42], [0.62, 6.32, 7.16], [1.9, 2.1, 7.26], [0.62, 8.63, 7.86], [1.9, 4.5, 8.34], [0.64, 0.33, 8.44], [0.64, 2.6, 9.36], [1.78, 6.92, 9.29], [1.89, 9.48, 9.86], [0.61, 4.73, 10.51], [0.64, 0.67, 10.87], [0.62, 8.2, 11.51], [1.9, 2.67, 11.57], [1.84, 6.1, 12.16], [1.88, 10.24, 12.59], [0.63, 4.13, 13.08], [0.64, 1.54, 13.56], [1.88, 8.01, 13.7], [1.9, 5.7, 14.54], [0.62, 9.91, 14.7], [1.9, 3.27, 15.1], [0.63, 7.47, 15.75], [1.9, 0.98, 15.84], [0.63, 5.0, 16.55], [1.9, 9.32, 16.77], [0.63, 2.69, 17.26], [1.9, 6.77, 17.76], [0.63, 0.38, 17.96], [1.9, 4.4, 18.7], [0.63, 8.63, 18.78], [1.9, 2.11, 19.43], [0.63, 6.2, 19.84], [1.9, 10.4, 19.97], [1.9, 8.11, 20.85], [0.63, 3.85, 20.98], [4.42, 9.21, 2.01], [3.16, 2.74, 2.14], [3.16, 5.03, 3.02], [4.43, 0.84, 3.16], [3.16, 7.47, 3.56], [4.42, 3.26, 4.22], [3.16, 9.76, 4.29], [4.43, 5.73, 5.02], [3.16, 1.41, 5.24], [4.43, 8.04, 5.72], [3.16, 3.95, 6.24], [4.43, 10.36, 6.42], [3.16, 6.31, 7.14], [4.43, 2.1, 7.26], [3.16, 8.64, 7.85], [4.43, 4.5, 8.34], [3.16, 0.31, 8.44], [3.16, 2.57, 9.35], [4.54, 6.93, 9.29], [4.44, 9.48, 9.85], [3.17, 4.61, 10.55], [3.16, 0.66, 10.87], [3.16, 8.38, 11.62], [4.43, 2.67, 11.57], [4.5, 6.1, 12.16], [4.45, 10.24, 12.59], [3.16, 4.11, 13.1], [3.16, 1.53, 13.56], [4.45, 8.01, 13.7], [4.43, 5.7, 14.54], [3.16, 9.91, 14.7], [4.43, 3.28, 15.1], [3.16, 7.47, 15.75], [4.42, 0.98, 15.84], [3.16, 5.0, 16.55], [4.43, 9.32, 16.77], [3.16, 2.69, 17.26], [4.43, 6.77, 17.76], [3.16, 0.38, 17.97], [4.43, 4.4, 18.7], [3.16, 8.63, 18.78], [4.42, 2.11, 19.43], [3.16, 6.2, 19.84], [4.42, 10.4, 19.97], [4.42, 8.11, 20.85], [3.16, 3.85, 20.98], [6.95, 9.21, 2.01], [5.69, 2.75, 2.14], [5.69, 5.03, 3.02], [6.95, 0.84, 3.16], [5.69, 7.47, 3.56], [6.96, 3.26, 4.22], [5.69, 9.76, 4.29], [6.96, 5.73, 5.03], [5.69, 1.42, 5.24], [6.96, 8.04, 5.72], [5.69, 3.95, 6.24], [6.96, 10.35, 6.42], [5.71, 6.32, 7.16], [6.96, 2.11, 7.28], [5.71, 8.63, 7.86], [6.96, 4.52, 8.35], [5.68, 0.33, 8.44], [5.69, 2.6, 9.36], [6.98, 6.87, 9.5], [6.96, 9.46, 9.87], [5.72, 4.73, 10.51], [5.69, 0.67, 10.87], [5.71, 8.2, 11.51], [6.96, 2.67, 11.56], [6.97, 6.13, 12.09], [6.96, 10.2, 12.56], [5.7, 4.13, 13.08], [5.69, 1.54, 13.56], [6.96, 8.0, 13.67], [6.96, 5.71, 14.52], [5.7, 9.91, 14.7], [6.96, 3.28, 15.09], [5.7, 7.47, 15.75], [6.96, 0.98, 15.82], [5.7, 5.0, 16.55], [6.96, 9.32, 16.77], [5.69, 2.69, 17.26], [6.96, 6.78, 17.76], [5.69, 0.38, 17.96], [6.96, 4.4, 18.7], [5.69, 8.63, 18.78], [6.95, 2.11, 19.42], [5.69, 6.2, 19.84], [6.95, 10.4, 19.97], [6.95, 8.11, 20.85], [5.69, 3.85, 20.98], [9.48, 9.21, 2.01], [8.22, 2.75, 2.14], [8.22, 5.03, 3.02], [9.48, 0.84, 3.16], [8.22, 7.47, 3.56], [9.48, 3.26, 4.22], [8.22, 9.76, 4.28], [9.48, 5.73, 5.03], [8.22, 1.42, 5.25], [9.48, 8.04, 5.72], [8.22, 3.96, 6.25], [9.48, 10.35, 6.42], [8.22, 6.32, 7.18], [9.49, 2.11, 7.28], [8.22, 8.61, 7.88], [9.49, 4.52, 8.35], [8.22, 0.33, 8.44], [8.22, 2.6, 9.37], [9.46, 6.87, 9.5], [9.48, 9.46, 9.87], [8.22, 4.75, 10.51], [8.22, 0.65, 10.88], [8.22, 8.16, 11.49], [9.48, 2.67, 11.57], [9.48, 6.12, 12.09], [9.48, 10.2, 12.56], [8.22, 4.14, 13.07], [8.22, 1.56, 13.57], [9.48, 8.0, 13.66], [9.48, 5.71, 14.52], [8.22, 9.9, 14.69], [9.48, 3.28, 15.09], [8.22, 7.47, 15.74], [9.48, 0.98, 15.82], [8.22, 5.01, 16.55], [9.48, 9.32, 16.77], [8.22, 2.7, 17.26], [9.48, 6.78, 17.76], [8.22, 0.38, 17.96], [9.48, 4.4, 18.7], [8.22, 8.63, 18.79], [9.48, 2.11, 19.42], [8.22, 6.2, 19.85], [9.48, 10.4, 19.97], [9.48, 8.11, 20.85], [8.22, 3.85, 20.98], [3.17, 6.61, 10.68]], "top_of_the_easiest_route_A": [[0.63, 7.99, 0.04], [0.63, 4.64, 0.6], [0.63, 0.58, 1.02], [1.9, 6.6, 1.58], [0.63, 1.24, 21.41], [1.9, 5.94, 21.98], [1.9, 10.0, 22.39], [1.9, 2.62, 22.96], [3.16, 7.99, 0.04], [3.16, 4.64, 0.6], [3.16, 0.58, 1.02], [4.42, 6.6, 1.58], [3.16, 1.24, 21.41], [4.42, 5.94, 21.98], [4.42, 10.0, 22.39], [4.42, 2.62, 22.96], [5.69, 7.99, 0.04], [5.69, 4.64, 0.6], [5.69, 0.58, 1.02], [6.95, 6.6, 1.58], [5.69, 1.24, 21.41], [6.95, 5.94, 21.98], [6.95, 10.0, 22.39], [6.95, 2.62, 22.96], [8.22, 7.99, 0.04], [8.22, 4.64, 0.6], [8.22, 0.58, 1.02], [9.48, 6.6, 1.58], [8.22, 1.24, 21.41], [9.48, 5.94, 21.98], [9.48, 10.0, 22.39], [9.48, 2.62, 22.96], [1.89, 9.21, 2.0], [0.63, 2.74, 2.14], [0.62, 5.02, 3.01], [1.89, 0.84, 3.16], [0.62, 7.46, 3.56], [1.89, 3.25, 4.21], [0.63, 9.76, 4.28], [1.89, 5.71, 5.0], [0.63, 1.41, 5.24], [1.88, 8.03, 5.7], [0.62, 3.93, 6.22], [1.9, 10.35, 6.42], [0.57, 6.29, 7.07], [1.9, 2.09, 7.27], [0.6, 8.62, 7.84], [1.88, 4.45, 8.31], [0.66, 0.32, 8.43], [0.63, 2.58, 9.37], [1.74, 6.77, 9.07], [1.9, 9.47, 9.82], [0.6, 4.71, 10.52], [0.66, 0.66, 10.86], [0.65, 8.2, 11.54], [1.9, 2.68, 11.57], [1.85, 6.04, 12.23], [1.88, 10.33, 12.66], [0.63, 4.12, 13.09], [0.67, 1.59, 13.6], [1.92, 8.04, 13.73], [1.91, 5.7, 14.58], [0.63, 9.92, 14.72], [1.91, 3.29, 15.11], [0.64, 7.48, 15.76], [1.92, 1.0, 15.85], [0.64, 5.01, 16.57], [1.91, 9.34, 16.78], [0.64, 2.7, 17.27], [1.91, 6.78, 17.77], [0.64, 0.39, 17.97], [1.9, 4.41, 18.7], [0.64, 8.63, 18.79], [1.9, 2.12, 19.43], [0.64, 6.2, 19.84], [1.9, 10.4, 19.97], [1.9, 8.11, 20.85], [0.64, 3.85, 20.99], [4.42, 9.21, 2.0], [3.16, 2.74, 2.14], [3.16, 5.02, 3.01], [4.42, 0.84, 3.16], [3.16, 7.46, 3.56], [4.43, 3.26, 4.21], [3.16, 9.76, 4.29], [4.42, 5.72, 5.02], [3.16, 1.41, 5.24], [4.42, 8.03, 5.71], [3.16, 3.94, 6.23], [4.43, 10.35, 6.42], [3.16, 6.29, 7.11], [4.43, 2.1, 7.28], [3.17, 8.61, 7.83], [4.4, 4.52, 8.36], [3.17, 0.31, 8.44], [3.16, 2.58, 9.37], [4.4, 6.88, 9.44], [4.47, 9.47, 9.82], [3.14, 4.69, 10.54], [3.18, 0.67, 10.87], [3.28, 8.59, 11.72], [4.43, 2.67, 11.57], [4.43, 6.18, 12.1], [4.49, 10.36, 12.68], [3.18, 4.13, 13.08], [3.18, 1.54, 13.57], [4.5, 8.05, 13.72], [4.43, 5.73, 14.52], [3.18, 9.92, 14.72], [4.43, 3.3, 15.09], [3.19, 7.48, 15.76], [4.44, 1.0, 15.84], [3.18, 5.01, 16.56], [4.44, 9.33, 16.78], [3.17, 2.71, 17.27], [4.44, 6.78, 17.77], [3.17, 0.39, 17.98], [4.44, 4.41, 18.7], [3.17, 8.63, 18.78], [4.43, 2.12, 19.43], [3.17, 6.2, 19.84], [4.43, 10.4, 19.97], [4.43, 8.11, 20.86], [3.16, 3.85, 20.99], [6.95, 9.21, 2.0], [5.69, 2.74, 2.14], [5.68, 5.03, 3.02], [6.95, 0.84, 3.16], [5.68, 7.46, 3.56], [6.95, 3.26, 4.23], [5.68, 9.76, 4.29], [6.94, 5.72, 5.03], [5.69, 1.41, 5.25], [6.94, 8.03, 5.72], [5.68, 3.95, 6.26], [6.96, 10.35, 6.42], [5.67, 6.31, 7.18], [6.96, 2.1, 7.28], [5.7, 8.61, 7.87], [6.94, 4.51, 8.36], [5.69, 0.32, 8.44], [5.69, 2.6, 9.37], [6.9, 6.88, 9.51], [6.98, 9.46, 9.86], [5.65, 4.77, 10.51], [5.7, 0.66, 10.86], [5.72, 8.22, 11.51], [6.96, 2.66, 11.57], [6.94, 6.15, 12.08], [6.99, 10.22, 12.58], [5.69, 4.16, 13.05], [5.68, 1.59, 13.58], [7.0, 8.02, 13.67], [6.97, 5.72, 14.51], [5.74, 9.93, 14.74], [6.95, 3.31, 15.09], [5.72, 7.48, 15.76], [6.97, 1.0, 15.83], [5.7, 5.02, 16.55], [6.98, 9.33, 16.79], [5.7, 2.71, 17.26], [6.97, 6.78, 17.77], [5.7, 0.4, 17.97], [6.96, 4.41, 18.7], [5.7, 8.63, 18.79], [6.96, 2.12, 19.43], [5.7, 6.2, 19.85], [6.96, 10.4, 19.97], [6.96, 8.11, 20.86], [5.69, 3.85, 20.99], [9.48, 9.21, 2.0], [8.21, 2.74, 2.14], [8.2, 5.03, 3.01], [9.48, 0.84, 3.16], [8.2, 7.46, 3.56], [9.47, 3.25, 4.21], [8.21, 9.76, 4.28], [9.45, 5.72, 5.0], [8.22, 1.41, 5.25], [9.45, 8.04, 5.7], [8.22, 3.96, 6.26], [9.48, 10.35, 6.42], [8.18, 6.31, 7.18], [9.48, 2.1, 7.28], [8.21, 8.61, 7.88], [9.48, 4.52, 8.36], [8.23, 0.32, 8.44], [8.22, 2.58, 9.38], [9.39, 6.86, 9.49], [9.5, 9.44, 9.86], [8.19, 4.74, 10.51], [8.24, 0.62, 10.88], [8.24, 8.18, 11.49], [9.48, 2.65, 11.58], [9.45, 6.13, 12.08], [9.5, 10.2, 12.57], [8.22, 4.15, 13.06], [8.23, 1.61, 13.6], [9.51, 8.01, 13.67], [9.5, 5.72, 14.52], [8.24, 9.92, 14.71], [9.49, 3.3, 15.1], [8.24, 7.48, 15.74], [9.5, 1.0, 15.84], [8.23, 5.02, 16.55], [9.49, 9.34, 16.79], [8.22, 2.71, 17.26], [9.49, 6.78, 17.77], [8.23, 0.39, 17.96], [9.48, 4.41, 18.7], [8.23, 8.63, 18.8], [9.48, 2.12, 19.43], [8.22, 6.2, 19.85], [9.49, 10.4, 19.97], [9.49, 8.11, 20.86], [8.22, 3.85, 20.99], [2.4, 7.19, 10.79]]}, "run_times": ["search for forms and paths on the learned potential PET-MAD, 14 runs (108 to 217 atoms): 1 to 439 s each on 8 vCPUs (AMD EPYC, AMD EPYC 9755, Intel Xeon).", "search for forms and paths on the learned potential PET-MAD, 2 runs (216 to 217 atoms): 21 to 3,887 s each on 16 vCPUs (AMD EPYC 9755, Intel Xeon).", "force constants on the learned potential PET-MAD, from which DFT's optimiser starts, 19 runs (216 to 217 atoms): 71 to 147 s each on 8 vCPUs (AMD EPYC, AMD EPYC 9755, Intel Xeon).", "r²SCAN relaxations of forms, paths and saddles in the DFT code, 20 runs (216 to 217 atoms): 315 to 2,826 s each on 16 vCPUs (AMD EPYC, AMD EPYC 9755, Intel Xeon, Intel Xeon 6975P-C, Intel Xeon Platinum 8259CL).", "r²SCAN relaxations of forms, paths and saddles in the DFT code, 2 runs (216 to 217 atoms): 17 to 20 s each on one H100.", "r²SCAN single point, with a search for lower electronic states, in the DFT code, 19 runs (108 to 217 atoms): 37 to 92 s each on one H100.", "PBEsol stresses of the perfect crystal, for its lattice, in the DFT code (1 atoms): 4 s on 16 vCPUs (AMD EPYC).", "PBEsol single point, with a search for lower electronic states, in the DFT code, 8 runs (108 to 217 atoms): 23 to 47 s each on one H100.", "RPBE stresses of the perfect crystal, for its lattice, in the DFT code (1 atoms): 5 s on 16 vCPUs (AMD EPYC).", "RPBE single point, with a search for lower electronic states, in the DFT code, 8 runs (108 to 217 atoms): 26 to 50 s each on one H100.", "r²SCAN relaxations of forms, paths and saddles in the DFT code, 4 runs (108 to 109 atoms): 211 to 590 s each on 8 vCPUs (AMD EPYC, Intel Xeon).", "r²SCAN single point, with a search for lower electronic states, in the DFT code (108 atoms): 441 s on 16 vCPUs (AMD EPYC).", "PBEsol single point, with a search for lower electronic states, in the DFT code (108 atoms): 281 s on 16 vCPUs (AMD EPYC).", "RPBE single point, with a search for lower electronic states, in the DFT code (108 atoms): 298 s on 16 vCPUs (AMD EPYC)."]}